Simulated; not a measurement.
{"subject": "Segregation of Mo to the Σ9 (221)[1-10] symmetric tilt boundary of Rh (fcc)", "series": ["Guests at the Σ9 (221)[1-10] symmetric tilt boundary of Rh (fcc), in which the guest changes", "Mo at the grain boundaries of Rh (fcc), in which the boundary changes", "Mo at the Σ9 (221)[1-10] symmetric tilt boundary of fcc metals, in which the host changes"], "method": "Plane-wave PAW r²SCAN, at a cutoff of 450 eV, with no spin–orbit coupling, zero-point energy or entropy. The periodic cell has 152 sites and one guest for every 0.87 nm² of the boundary, 9.7 Å from its images. Its size is fixed, and its second boundary, whose atoms are held, is 12.3 Å away. The learned potential PET-MAD proposed forms at the boundary from 21 starts. r²SCAN relaxed 6 of those forms, mostly the likeliest to be lowest. The perfect crystal, in a cell of 108 sites, was searched likewise. The starts had the guest both on sites and in holes, and an atom that it replaces goes to the perfect crystal. A guest beside a vacancy wasn't tried, and a large one may lie lower there. Relaxations ran to 0.015 eV/Å, looser than the program's default, on 4 k-points with a Gaussian smearing of 0.25 eV. Each energy is a single point on 28 k-points, at a smearing of 0.15 eV, with a search for lower electronic states, extrapolated to no smearing. In those the program solves a few k-points and interpolates to the rest, which isn't its default, and the search's trials take a coarser mesh. The other cells' meshes are about as dense. The other methods are such single points on r²SCAN's lowest structures, scaled to their own volume of Rh: PBEsol (360 eV, lengths × 0.9943) and RPBE (360 eV, lengths × 1.0142). Neighbours are an element's atoms up to 1.25 times as far as its nearest. A segregation energy is a form's energy less that of the guest's lowest form in the perfect crystal, so a negative one means that the boundary binds it. Whether the guest would dissolve or precipitate isn't tested.", "known_errors": "In our tests on 14 cases in metals, twice the area moved the lowest segregation energy by 0.04 eV on average (6% of the mean size, and at most 0.20 eV), and the change in the work of separation by 0.05 eV on average (5% of the mean size, and at most 0.39 eV). Harder searches on other potentials found a form over 0.05 eV lower, in the bulk or at the boundary, in none of 40 random cases, and on the faces in 1 of 40.", "lab_check": "This sort missed its lab check, of segregation energies in metals. Differences between guests' enthalpies in one metal were off by 0.43 eV, or 139% of their measured size. The median of three of our higher-energy boundaries stood for a polycrystal. Ours is the lowest site's energy at 0 K, while a measurement is made hot, and averages over many sites.", "clean_boundary": {"method": "r²SCAN", "crystal": "fcc", "sigma": 9, "disorientation_deg": 38.94, "energy_J_m2": 1.179, "excess_volume_A": 0.27, "work_of_separation_J_m2": 3.84, "roomiest_hole_radius_A": 2.08, "roomiest_hole_radius_in_the_bulk_A": 1.9, "repeat_in_coincidence_cells": 1, "found_by": "A search of 1,850 trials on interatomic potentials, ranked by the learned PET-MAD, varied the grains' slide, the boundary's number of atoms and its repeat, at the crystal's composition. r²SCAN relaxed the lowest candidates, and this is the lowest of those that ended soundly, or the simplest that ties with it."}, "in_the_perfect_crystal": [{"form": "in place of Rh", "r²SCAN": {"site_without_the_guest": {"neighbours": "12 Rh at a mean 2.69 Å", "Voronoi_volume_A3": 13.7}, "guest_to_neighbours_A": {"Rh": [2.67, 2.67, 2.67, 2.67, 2.67, 2.67, 2.67, 2.67, 2.67, 2.67, 2.67, 2.67]}, "guest_Voronoi_volume_A3": 13.5, "largest_move_of_the_host_A": 0.03, "guest_Bader_charge_e": 1.08}}], "at_the_boundary": [{"form": "in place of Rh, 3.6 Å from the plane", "such_places_per_nm2": 9.23, "r²SCAN": {"site_without_the_guest": {"neighbours": "12 Rh at a mean 2.69 Å", "Voronoi_volume_A3": 13.8}, "guest_to_neighbours_A": {"Rh": [2.62, 2.65, 2.66, 2.67, 2.67, 2.67, 2.67, 2.67, 2.67, 2.72, 2.72, 2.73]}, "guest_Voronoi_volume_A3": 13.5, "largest_move_of_the_host_A": 0.03, "guest_Bader_charge_e": 1.1, "segregation_energy_eV": -0.17}}, {"form": "in place of Rh, 3.0 Å from the plane (the tightest site)", "such_places_per_nm2": 9.23, "r²SCAN": {"site_without_the_guest": {"neighbours": "12 Rh at a mean 2.68 Å", "Voronoi_volume_A3": 13.6}, "guest_to_neighbours_A": {"Rh": [2.61, 2.64, 2.64, 2.65, 2.65, 2.66, 2.66, 2.66, 2.7, 2.7, 2.7, 2.7]}, "guest_Voronoi_volume_A3": 13.4, "largest_move_of_the_host_A": 0.03, "guest_Bader_charge_e": 1.08, "segregation_energy_eV": 0.05}}, {"form": "in place of Rh, 1.1 Å from the plane (the roomiest site)", "such_places_per_nm2": 9.23, "r²SCAN": {"site_without_the_guest": {"neighbours": "10 Rh at a mean 2.66 Å", "Voronoi_volume_A3": 14.9}, "guest_to_neighbours_A": {"Rh": [2.46, 2.55, 2.55, 2.65, 2.65, 2.68, 2.68, 2.71, 2.86, 2.86]}, "guest_Voronoi_volume_A3": 14.7, "largest_move_of_the_host_A": 0.08, "guest_Bader_charge_e": 1.08, "segregation_energy_eV": 0.08}}, {"form": "in place of Rh, 0.6 Å from the plane", "such_places_per_nm2": 9.23, "r²SCAN": {"site_without_the_guest": {"neighbours": "10 Rh at a mean 2.63 Å", "Voronoi_volume_A3": 14.1}, "guest_to_neighbours_A": {"Rh": [2.44, 2.56, 2.57, 2.61, 2.61, 2.61, 2.63, 2.63, 2.7, 2.71]}, "guest_Voronoi_volume_A3": 13.7, "largest_move_of_the_host_A": 0.06, "guest_Bader_charge_e": 1.04, "segregation_energy_eV": 0.11}}, {"form": "in place of Rh, 1.7 Å from the plane", "such_places_per_nm2": 9.23, "r²SCAN": {"site_without_the_guest": {"neighbours": "12 Rh at a mean 2.74 Å", "Voronoi_volume_A3": 14.6}, "guest_to_neighbours_A": {"Rh": [2.61, 2.61, 2.63, 2.63, 2.68, 2.68, 2.68, 2.68, 2.68, 2.8, 2.8, 3.25]}, "guest_Voronoi_volume_A3": 14.3, "largest_move_of_the_host_A": 0.06, "guest_Bader_charge_e": 1.05, "segregation_energy_eV": 0.17}}, {"form": "in place of Rh, 2.4 Å from the plane", "such_places_per_nm2": 9.23, "r²SCAN": {"site_without_the_guest": {"neighbours": "11 Rh at a mean 2.67 Å", "Voronoi_volume_A3": 14.4}, "guest_to_neighbours_A": {"Rh": [2.61, 2.62, 2.65, 2.65, 2.66, 2.66, 2.66, 2.68, 2.68, 2.7, 2.7]}, "guest_Voronoi_volume_A3": 14.2, "largest_move_of_the_host_A": 0.05, "guest_Bader_charge_e": 1.06, "segregation_energy_eV": 0.22}}], "lowest_form": {"segregation_energy_eV": {"r²SCAN": -0.17, "PBEsol": -0.16, "RPBE": -0.15}, "agreement": "The methods agree on the sign. In r²SCAN, PBEsol and RPBE the boundary binds the guest. They span 0.02 eV, or 12% of the largest."}, "cohesion": {"method": "The cell is parted at the weakest cut that was found for the clean boundary (others may be as weak) by 13 Å of vacuum, with a dipole correction, and relaxed. The change in the work of separation is the guest's energy on the faces less that in its lowest form at the boundary (Rice and Wang's measure), so a positive one strengthens it and a negative one embrittles it. This is ideal brittle parting, with no plasticity, and it matters only as far as the guest gathers there. r²SCAN relaxed 3 of the potential's forms on the faces.", "lab_check": "This sort passed its lab check, of the sign of a guest's effect on cohesion in metals. Most of those measurements are loose, and the size of the change is unchecked.", "doubts": ["Some of these results are doubtful; see the notes after them."], "with_the_guest_in_its_lowest_form_on_or_just_under_either_face": {"form": "in place of Rh, 2.4 Å beneath the outermost plane of a face", "r²SCAN": {"site_without_the_guest": {"neighbours": "12 Rh at a mean 2.68 Å", "Voronoi_volume_A3": 13.6}, "guest_to_neighbours_A": {"Rh": [2.52, 2.61, 2.61, 2.66, 2.66, 2.68, 2.69, 2.69, 2.69, 2.72, 2.72, 2.73]}, "guest_Voronoi_volume_A3": 13.4, "largest_move_of_the_host_A": 0.03, "guest_Bader_charge_e": 1.14, "change_in_work_function_eV": -0.01, "segregation_energy_eV": -0.36}, "change_in_work_of_separation_eV_per_guest": {"r²SCAN": -0.19, "PBEsol": -0.21, "RPBE": -0.2}, "at_this_coverage": {"r²SCAN": {"J_m2": -0.04, "percent_of_the_clean_work": -0.9}}, "agreement": "The methods agree on the sign. In r²SCAN, PBEsol and RPBE it lowers the work of separation of the boundary. They span 0.02 eV, or 10% of the largest."}, "with_the_guest_left_where_that_cut_finds_it": "That cut misses the guest, which stays 3.0 Å under a face.", "notes_on_the_results": {"doubts": ["In r²SCAN, on the faces, the cell without the guest is magnetic, which may be an artefact."]}}, "structure": {"about": "The lowest form at the boundary, relaxed in r²SCAN, in Å, from the guest outwards. The boundary is normal to z.", "cell": [[5.375, 8.062, 0.0], [-5.375, 8.062, 0.0], [0.0, 0.0, 24.61]], "atoms": "Mo 0.00 0.00 0.00; Rh 0.00 0.96 2.44; Rh -1.33 -2.19 -0.70; Rh 1.33 -2.19 -0.70; Rh 1.34 -1.37 1.86; Rh -2.67 0.02 -0.06; Rh -1.34 -1.37 1.86; Rh 2.67 0.02 -0.06; Rh 1.34 2.25 0.53; Rh -1.33 2.25 0.53; Rh -1.33 1.34 -1.96; Rh 1.33 1.34 -1.96; Rh 0.00 -0.86 -2.59; Rh 0.00 -3.55 1.18; Rh -2.68 0.98 2.46; Rh 2.69 0.98 2.46; Rh -2.69 -0.87 -2.60; Rh 2.69 -0.87 -2.60; Rh 0.00 3.62 -1.35; Rh 0.00 -0.91 4.10; Rh 1.34 3.14 3.00; Rh -1.34 3.14 3.00; Rh 2.68 -3.54 1.18; Rh -2.68 -3.54 1.18; Rh 4.03 -1.36 1.87; Rh -4.03 -1.37 1.87; Rh 0.00 -4.45 -1.35; Rh -1.34 -3.09 -3.23; Rh 1.34 -3.09 -3.23; Rh 0.00 4.52 1.18; Rh -2.68 3.59 -1.36; Rh 2.68 3.59 -1.36; Rh -4.03 1.35 -1.97; Rh 4.03 1.35 -1.97; Rh 0.00 2.71 -3.85; Rh 1.34 0.48 -4.51; Rh -1.34 0.48 -4.51; Rh 2.68 -0.89 4.10; Rh -2.69 -0.89 4.10; Rh 2.70 2.72 -3.87; Rh -2.70 2.72 -3.87; Rh 0.00 -1.75 -5.16; Rh 1.34 -3.06 4.65; Rh -1.35 -3.06 4.65; Rh 0.00 2.68 5.24; Rh 1.34 -4.92 3.00; Rh -1.35 -4.92 3.00; Rh -1.35 -5.80 0.54; Rh 1.35 -5.80 0.54; Rh -1.35 5.85 -0.70; Rh 1.35 5.85 -0.70; Rh -2.69 -1.75 -5.14; Rh 2.69 -1.75 -5.14; Rh 4.03 0.48 -4.51; Rh -4.03 0.48 -4.51; Rh -1.35 4.97 -3.23; Rh 1.35 4.97 -3.23; Rh 1.34 0.49 5.91; Rh -1.34 0.49 5.91; Rh 2.68 2.67 5.23; Rh -2.69 2.67 5.23; Rh 0.00 -5.34 -3.85; Rh 0.00 1.81 -6.39; Rh 0.00 -1.77 6.57; Rh 1.34 5.01 4.65; Rh -1.34 5.01 4.65; Rh -1.34 -3.99 -5.74; Rh 1.34 -3.99 -5.75; Rh -1.34 4.07 -5.74; Rh 1.34 4.07 -5.74; Rh 2.69 1.81 -6.39; Rh -2.69 1.81 -6.40; Rh 4.03 0.49 5.92; Rh -4.03 0.49 5.92; Rh -1.34 -0.37 -7.07; Rh 1.34 -0.37 -7.07; Rh -2.69 -1.76 6.56; Rh 2.69 -1.77 6.56; Rh 0.00 -7.09 2.44; Rh 0.00 -5.39 5.23; Rh 0.00 7.20 -2.60; Rh 0.00 1.83 7.79; Rh 0.00 -8.05 -0.05; Rh 0.00 -2.70 -7.65; Rh 0.00 6.32 -5.14; Rh -4.03 -0.37 -7.07; Rh 4.03 -0.37 -7.07; Rh 0.00 7.17 4.10; Rh 1.34 -4.02 7.16; Rh -1.34 -4.02 7.16; Rh 1.34 4.05 7.16; Rh -1.35 4.05 7.16; Rh 2.69 1.82 7.79; Rh -2.69 1.82 7.79; Rh -2.69 -2.70 -7.65; Rh 2.69 -2.70 -7.65; Rh -1.34 -0.42 8.46; Rh 1.34 -0.42 8.46; Rh -1.34 3.20 -8.21; Rh 1.34 3.20 -8.21; Rh 0.00 -6.25 -6.39; Rh 0.00 6.30 6.56; Rh 0.00 -0.83 -9.30; Rh 0.00 5.36 -7.65; Rh -4.03 -0.42 8.46; Rh 4.03 -0.42 8.46; Rh 0.00 -2.68 9.07; Rh -1.34 -4.86 -8.21; Rh 1.34 -4.86 -8.21; Rh -2.69 -0.83 -9.30; Rh 2.69 -0.83 -9.30; Rh 2.69 -2.68 9.07; Rh -2.69 -2.68 9.07; Rh 0.00 -6.24 7.79; Rh -1.34 1.33 -9.86; Rh 1.34 1.33 -9.86; Rh 1.34 3.17 9.70; Rh -1.34 3.17 9.70; Rh 0.00 0.95 10.34; Rh 0.00 5.39 9.07; Rh -2.69 0.95 10.34; Rh 2.69 0.95 10.34; Rh -4.03 1.33 -9.86; Rh 4.03 1.33 -9.86; Rh -1.34 -4.90 9.70; Rh 1.34 -4.90 9.70; Rh 0.00 3.66 -10.44; Rh 1.34 -1.31 10.95; Rh -1.35 -1.31 10.95; Rh 0.00 -4.40 -10.44; Rh -2.69 3.66 -10.44; Rh 2.69 3.66 -10.44; Rh 1.34 -2.21 -11.12; Rh -1.34 -2.21 -11.12; Rh 4.03 -1.31 10.95; Rh -4.03 -1.31 10.95; Rh 0.00 0.04 -11.77; Rh 0.00 7.23 -9.30; Rh 2.69 0.04 -11.77; Rh -2.69 0.04 -11.77; Rh 0.00 -3.55 11.61; Rh 2.69 -3.55 11.61; Rh -2.69 -3.55 11.61; Rh 0.00 4.51 11.61; Rh -1.34 2.28 12.24; Rh 1.34 2.28 12.24; Rh 0.00 -7.11 10.34; Rh -1.34 5.85 -11.12; Rh 1.34 5.85 -11.12; Rh 1.34 -5.78 12.24; Rh -1.34 -5.78 12.24; Rh 0.00 -8.03 -11.77"}, "run_times": ["relaxations with the learned potential PET-MAD, which propose the guest's sites, 3 runs (108 to 152 atoms): 95 to 196 s each on 16 vCPUs (AMD EPYC, Intel Xeon).", "r²SCAN relaxation, 12 runs (108 to 152 atoms): 100 to 801 s each on 8 vCPUs (AMD EPYC, Intel Xeon).", "r²SCAN single point, with a search for lower electronic states, in the DFT code, 2 runs (108 to 152 atoms): 33 to 67 s each on one H200.", "r²SCAN single point, with a search for lower electronic states, in the DFT code, 8 runs (108 to 152 atoms): 361 to 3,175 s each on 16 vCPUs (AMD EPYC, Intel Xeon).", "PBEsol stresses of the perfect crystal, for its lattice, in the DFT code (1 atoms): 6 s on 16 vCPUs (AMD EPYC).", "PBEsol single point, with a search for lower electronic states, in the DFT code, 2 runs (108 atoms): 144 to 250 s each on 8 vCPUs (AMD EPYC).", "RPBE stresses of the perfect crystal, for its lattice, in the DFT code (1 atoms): 5 s on 16 vCPUs (AMD EPYC).", "RPBE single point, with a search for lower electronic states, in the DFT code, 2 runs (108 atoms): 247 to 373 s each on 8 vCPUs (AMD EPYC).", "PBEsol single point, with a search for lower electronic states, in the DFT code (152 atoms): 559 s on 16 vCPUs (AMD EPYC).", "PBEsol single point, with a search for lower electronic states, in the DFT code, 2 runs (152 atoms): 22 to 24 s each on one H200.", "RPBE single point, with a search for lower electronic states, in the DFT code (152 atoms): 568 s on 16 vCPUs (Intel Xeon).", "RPBE single point, with a search for lower electronic states, in the DFT code, 2 runs (152 atoms): 24 s each on one H200.", "r²SCAN relaxation (152 atoms): 36 s on one H200.", "r²SCAN relaxation (152 atoms): 1,686 s on 16 vCPUs (AMD EPYC).", "r²SCAN relaxation, in which at least one calculation stopped for want of memory, 2 runs: 959 to 2,060 s each on 16 vCPUs (AMD EPYC).", "r²SCAN relaxation, 3 runs (152 atoms): 30 to 67 s each on one H100.", "r²SCAN single point, with a search for lower electronic states, in the DFT code, 2 runs (152 atoms): 74 to 78 s each on one H100.", "PBEsol single point, with a search for lower electronic states, in the DFT code, 2 runs (152 atoms): 23 to 33 s each on one H100.", "RPBE single point, with a search for lower electronic states, in the DFT code, 2 runs (152 atoms): 26 to 40 s each on one H100."]}